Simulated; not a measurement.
{"property": "the segregation of a surface solute to a step, and its effect on the step's energy", "crystal": "fcc Cu", "terrace": "(100)", "step": "the step along [011]", "guest": "Au", "series": ["Solutes at the step along [011] on Cu(100), by the guest", "Au as a solute at steps, by the surface and its step"], "method": "Plane-wave PAW DFT in VASP 6.6.1, in r²SCAN+rVV10, PBEsol and RPBE, with the datasets Cu and Au (made for PBE), a cutoff of 400 eV and 0.3 eV of first-order Methfessel–Paxton smearing, from which the energies are extrapolated to none. In rVV10, b is 11.95. PBEsol relaxed the atoms, keeping their symmetry, until no force passed 0.019 eV/Å, with rough real-space projectors and 12 k-points in the whole zone. Each method's energy is a single point on that structure, stretched to the method's own bulk lattice, on 39 k-points in PBEsol and as dense a mesh in the others. The runs have no spin. There is no spin–orbit, zero-point or thermal term. No reconstruction was tried, though some real faces and edges have one. The slab is a (9 -1 1) vicinal face of 81 atoms, about 6 layers thick with its lowest 39 atoms held, whose terraces are 11.4 Å wide. It has one guest in each 7.6 Å along the steps. The k-mesh is about 1.4 times as dense each way as our usual one. All sites share that cell and k-mesh, and the single points have a dipole correction.", "definitions": "The guest took the place of one Cu atom in the top layer: in the terrace's middle, in the step's edge, or in its foot, which is the lower terrace's first bare row. It was also added against the step, where the next row would begin, and in each sort of hollow in the terrace's middle. Those slabs have one more Cu atom, which is counted at the bulk metal's energy, as if it came from a kink. Deeper sites, kinks and pairs of guests weren't tried, and any of them may lie lower. The binding is the lowest energy in the terrace's middle less the lowest at the step, so a positive one means that the guest gathers at steps. The ratio of occupancies is the Boltzmann factor of that alone, for dilute guests in equilibrium. The change in the step's energy is for moving one guest from the terraces to each 7.6 Å of step. Distances are PBEsol's, with the edge and the terrace's plane taken at the unrelaxed sites, and neighbours' coordinates are along the step, across it towards the lower terrace, and up from the terrace. A change in the work function is from the clean slab's, is converged only to about 0.04 eV, and is left out where a run's density hadn't settled enough for that.", "known_errors": "This method missed our check against 30 observations of whether a guest gathers at steps, which asked it to beat always guessing steps. The sign of r²SCAN+rVV10's binding was right in 27 of the 29 that it was run on, and PBEsol's and RPBE's in 28 of 30, exactly as many as by that guess. Every wrong sign was that of a binding within about 0.06 eV of zero, and r²SCAN+rVV10's for Fe in Pt compared unlike magnetic states. The test is weak: only two of the observed guests stay on terraces, several were seen as rows and not as single atoms, and it doesn't test the binding's size. Those counts are for our usual k-mesh. On a denser one, r²SCAN+rVV10's binding of S on Cu(100) goes from just under zero to 0.02 eV, which makes that sign wrong too. The cell's size is the largest numerical error that we found. In PBEsol tests of guests on Cu, Mo and Ru, terraces about 1.5 times as wide moved the binding by 0.01 to 0.12 eV, which is 5 to 40% of those over 0.1 eV. From five to seven layers, that of Cu in Mo ranged from 0.30 to 0.35 eV. From five to eight, that of In in Cu fell from 0.13 to 0.09 eV, though on a denser k-mesh only from 0.11 to 0.10. Denser meshes moved four guests' bindings by at most 0.02 eV (17%), but that of S on a thinner slab of Cu(100) from 0.03 to 0.06 eV. For 40 guests on Cu and Ag that we chose for their sensitivity to the mesh, one 1.4 times as dense each way as our usual one moved the bindings by a median of 0.03 eV and by at most 0.05 eV, and those over 0.1 eV by 4 to 30%. On Al, a mesh 1.7 times as dense each way as our usual one moved them by up to 0.05 eV, which took that of Ag from 0.25 to 0.20 eV (20%). Relaxing in each method moved those of In and O on Cu, which have no spin, by under 0.01 eV (5%). In r²SCAN+rVV10 it lowered that of Mo in Cu, whose moment differs between methods, by 0.03 eV (19%). Randomly moved starts found no lower site in four cases.", "binding_to_the_step_eV": {"r²SCAN+rVV10": 0.04, "PBEsol": 0.03, "RPBE": 0.07}, "agreement": "Its sign is too close to tell in at least one method, which is within 0.05 eV of zero.", "energies_relative_to_that_in_the_terrace_eV": {"in the edge": {"r²SCAN+rVV10": -0.04, "PBEsol": -0.03, "RPBE": -0.07}, "in the foot": {"r²SCAN+rVV10": 0.1, "PBEsol": 0.07, "RPBE": 0.1}, "added against the step": {"r²SCAN+rVV10": 0.18, "PBEsol": 0.24, "RPBE": 0.08}, "added on the terrace": {"r²SCAN+rVV10": 0.59, "PBEsol": 0.66, "RPBE": 0.34}}, "lowest_at_the_step": {"r²SCAN+rVV10": "in the edge", "PBEsol": "in the edge", "RPBE": "in the edge"}, "check_of_the_k_mesh": "On the relaxations' mesh, which is about 2.1 times as coarse each way, PBEsol's binding changes by +14 meV (43%), and its energies relative to the terrace by up to 14 meV.", "log10_of_the_ratio_of_the_best_step_site's_occupancy_to_the_best_terrace_site's": {"25 °C": {"r²SCAN+rVV10": 0.7, "PBEsol": 0.6, "RPBE": 1.2}, "200 °C": {"r²SCAN+rVV10": 0.5, "PBEsol": 0.4, "RPBE": 0.7}, "400 °C": {"r²SCAN+rVV10": 0.3, "PBEsol": 0.2, "RPBE": 0.5}}, "change_in_the_step's_energy_at_this_coverage_meV_per_ang": {"r²SCAN+rVV10": -6, "PBEsol": -4, "RPBE": -9}, "clean_step_energy_from_thicker_slabs_meV_per_ang": {"r²SCAN+rVV10": 71, "PBEsol": 65, "RPBE": 46}, "sites": [{"site": 1, "place": "in the terrace", "nearest_atoms": "4 Cu of the terrace at 2.58 Å and 4 Cu beneath the surface at 2.65 to 2.66 Å", "above_the_terrace's_plane_ang": 0.18, "energy_relative_to_that_in_the_terrace_eV": {"r²SCAN+rVV10": 0.0, "PBEsol": 0.0, "RPBE": 0.0}, "change_in_the_work_function_eV": {"PBEsol": 0.04}, "neighbours_from_the_guest_ang": ["Cu 2.57 0.00 -0.20", "Cu -2.57 0.00 -0.20", "Cu 0.00 2.57 -0.21", "Cu 0.00 -2.58 -0.18", "Cu -1.27 -1.28 -1.95", "Cu 1.27 -1.28 -1.95", "Cu -1.27 1.27 -1.97", "Cu 1.27 1.27 -1.97"]}, {"site": 2, "place": "in the edge", "nearest_atoms": "2 Cu of the edge at 2.57 Å, 1 Cu of the terrace at 2.58 Å, 2 Cu beneath the surface at 2.61 Å and 2 Cu of the foot at 2.61 Å", "beyond_the_edge_ang": -0.03, "above_the_edge_ang": 0.12, "energy_relative_to_that_in_the_terrace_eV": {"r²SCAN+rVV10": -0.04, "PBEsol": -0.03, "RPBE": -0.07}, "neighbours_from_the_guest_ang": ["Cu 2.56 -0.02 -0.18", "Cu -2.56 -0.02 -0.18", "Cu 0.00 -2.57 -0.15", "Cu -1.27 -1.24 -1.91", "Cu 1.27 -1.24 -1.91", "Cu -1.28 1.35 -1.84", "Cu 1.28 1.35 -1.84"]}, {"site": 3, "place": "in the foot", "nearest_atoms": "1 Cu of the terrace at 2.53 Å, 2 Cu of the edge at 2.55 Å, 2 Cu of the foot at 2.57 Å and 5 Cu beneath the surface at 2.63 to 2.77 Å", "beyond_the_edge_ang": 1.42, "above_the_edge_ang": -1.53, "energy_relative_to_that_in_the_terrace_eV": {"r²SCAN+rVV10": 0.1, "PBEsol": 0.07, "RPBE": 0.1}, "neighbours_from_the_guest_ang": ["Cu 0.00 2.51 -0.27", "Cu 1.30 -1.58 1.52", "Cu -1.30 -1.58 1.52", "Cu 2.56 -0.13 -0.17", "Cu -2.56 -0.13 -0.17", "Cu -1.27 1.12 -2.02", "Cu 1.27 1.12 -2.02", "Cu 0.00 -2.71 -0.24", "Cu 1.26 -1.41 -2.03", "Cu -1.26 -1.41 -2.03"]}, {"site": 4, "place": "added against the step", "nearest_atoms": "2 Cu of the foot at 2.54 Å, 1 Cu of the edge at 2.57 Å and 2 Cu of the terrace at 2.58 Å", "beyond_the_edge_ang": 2.49, "above_the_edge_ang": 0.04, "energy_relative_to_that_in_the_terrace_eV": {"r²SCAN+rVV10": 0.18, "PBEsol": 0.24, "RPBE": 0.08}, "neighbours_from_the_guest_ang": ["Cu -1.30 -1.23 -1.81", "Cu 1.30 -1.23 -1.81", "Cu 0.00 -2.57 -0.09", "Cu -1.28 1.33 -1.81", "Cu 1.28 1.33 -1.81"]}, {"site": 5, "place": "added on the terrace", "nearest_atoms": "4 Cu of the terrace at 2.53 Å", "above_the_terrace's_plane_ang": 1.76, "energy_relative_to_that_in_the_terrace_eV": {"r²SCAN+rVV10": 0.59, "PBEsol": 0.66, "RPBE": 0.34}, "neighbours_from_the_guest_ang": ["Cu 1.29 -1.29 -1.75", "Cu -1.29 -1.29 -1.75", "Cu 1.29 1.28 -1.76", "Cu -1.29 1.28 -1.76"]}], "clean_slab_in_PBEsol": {"work_function_eV": 4.59, "atom_of_the_terrace": {"neighbours_within_3.0_ang": 8, "filled_d_states'_centre_relative_to_the_Fermi_level_eV": -2.44}, "atom_of_the_foot": {"neighbours_within_3.0_ang": 10, "filled_d_states'_centre_relative_to_the_Fermi_level_eV": -2.66}, "atom_of_the_edge": {"neighbours_within_3.0_ang": 7, "filled_d_states'_centre_relative_to_the_Fermi_level_eV": -2.41}}, "bulk_lattices_ang": {"r²SCAN+rVV10": {"a": 3.571}, "PBEsol": {"a": 3.57}, "RPBE": {"a": 3.677}}, "run_times": ["r²SCAN+rVV10 fit of a bulk lattice, in VASP (1 atoms): 269 s on 16 vCPUs (AMD EPYC).", "PBEsol fit of a bulk lattice, in VASP (1 atoms): 50 s on 16 vCPUs (AMD EPYC).", "RPBE fit of a bulk lattice, in VASP (1 atoms): 55 s on 16 vCPUs (AMD EPYC).", "PBEsol relaxation of a slab, in VASP (27 atoms): 529 s on 16 vCPUs (AMD EPYC).", "PBEsol relaxation of a slab, in VASP, 5 runs (81 to 82 atoms): 1,367 to 2,223 s each on 32 vCPUs (AMD EPYC).", "PBEsol single point of a slab, in VASP, 7 runs (81 to 82 atoms): 900 to 1,610 s each on 32 vCPUs (AMD EPYC, Intel Xeon).", "r²SCAN+rVV10 single point of a slab, in VASP, 5 runs (81 to 82 atoms): 1,572 to 4,474 s each on 32 vCPUs (AMD EPYC, Intel Xeon).", "RPBE single point of a slab, in VASP, 5 runs (81 to 82 atoms): 1,242 to 2,664 s each on 32 vCPUs (AMD EPYC, Intel Xeon)."]}